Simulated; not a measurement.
{"formula": "Y3SbO7", "space_group": "P-1", "property": "elastic stiffness", "method": {"name": "r²SCAN, from the stresses under strains of about 1% with the atoms relaxed, at 0 K", "program": "dft", "known_error": "In our tests of r²SCAN on semiconductors and insulators without moments, the bulk modulus was typically 6% from the measured one (167 crystals), and the shear modulus 4%, mostly too high (57)."}, "notes": ["The constants are the independent ones, in Voigt's notation, with x along a and y in the plane of a and b.", "The first three moduli are a polycrystal's, as Hill's means of Reuss's and Voigt's bounds, and they give the sound speeds and the Debye temperature. The hydrostatic bulk modulus is a single crystal's, in the limit of zero pressure. The minimum conductivity is Cahill's estimate of what vibrations alone would carry in the same solid fully disordered, at high temperature, and isn't the crystal's.", "An elastically stable crystal can still have unstable vibrations.", "The values leave out spin–orbit coupling.", "The remaining notes are on the crystal's structure and ground state.", "The gap in r²SCAN is typically 20 to 30% too narrow, by our tests."], "values": {"bulk_modulus_GPa": 162, "shear_modulus_GPa": 86.5, "young_modulus_GPa": 220, "poisson_ratio": 0.27, "elastically_stable": true, "elastic_constants_GPa": {"C11": 296, "C12": 109, "C13": 114, "C22": 251, "C23": 97.4, "C33": 287, "C44": 82.7, "C55": 94.5, "C66": 88.5, "C14": 4.4, "C15": -2.1, "C16": -0.2, "C24": 5.3, "C25": -0.4, "C26": 16.4, "C34": 14.1, "C35": -11.7, "C36": 9.4, "C45": 8.4, "C46": -0.6, "C56": 5.6}, "density_g_per_cm3": 5.7, "hydrostatic_bulk_modulus_GPa": 160, "bulk_modulus_bounds_GPa": [160, 164], "shear_modulus_bounds_GPa": [85.6, 87.4], "universal_anisotropy_index": 0.13, "bulk_over_shear_modulus": 1.87, "young_moduli_along_x_y_z_GPa": [228, 196, 225], "linear_compressibilities_along_x_y_z_per_TPa": [1.68, 2.53, 2.03], "longitudinal_sound_speed_km_per_s": 6.97, "transverse_sound_speed_km_per_s": 3.89, "mean_sound_speed_km_per_s": 4.34, "debye_temperature_K": 546, "minimum_lattice_thermal_conductivity_W_per_m_K": 1.5}, "structure": {"cell": {"a": 6.373, "b": 6.429, "c": 7.508, "alpha": 73.21, "beta": 89.81, "gamma": 81.93}, "sites": [["Y", "2i", 0.262, 0.4721, 0.3858], ["Y", "2i", 0.2647, 0.4652, 0.8831], ["Y", "2i", 0.4602, 0.9947, 0.2514], ["Sb", "1a", 0, 0, 0], ["Sb", "1b", 0, 0, 0.5], ["O", "2i", 0.0713, 0.6684, 0.6106], ["O", "2i", 0.0758, 0.6788, 0.047], ["O", "2i", 0.0971, 0.9356, 0.2669], ["O", "2i", 0.2886, 0.0635, 0.5165], ["O", "2i", 0.2902, 0.0664, 0.9528], ["O", "2i", 0.4412, 0.3513, 0.1656], ["O", "2i", 0.4548, 0.3612, 0.6573]], "relaxed_in": "r²SCAN", "starting_structure": "a guess, made by putting other elements into another crystal's structure, and relaxing or resizing it with learned potentials"}, "ground_state": {"method": "r²SCAN", "program": "dft", "energy_above_hull_meV_per_atom": 0, "magnetic_order": "none"}, "run_times": {"this_property": ["r²SCAN relaxation in a fixed cell for the elastic constants, 13 runs (22 atoms, 72 k-points): from 16 s (4 steps) to 23 s (5 steps) on 16 vCPUs (AMD EPYC), summing to 4.3 min."]}}